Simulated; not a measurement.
{"material": "Pnma YFeO₃(110) on P-31m PbSb₂O₆(11-20)", "family": "junctions of semiconductors and insulators", "design": {"substrate": "PbSb2O6", "film": "YFeO3", "fit": 1}, "method": "One abrupt interface between two stoichiometric slabs in vacuum, at 0 K, with the film strained to the substrate. Indices are on the axes of each space group's standard setting. Each crystal was relaxed beforehand in r²SCAN+rVV10 in VASP. The learned potential PET-MAD ranked its faces and endings, and with D3 chose the arrangement, and but for magnetic metals and some other magnets set the film's thinning and inner displacements and each slab's far face, which DFT holds as they are. r²SCAN+rVV10 in our DFT code (PAW, 480 eV, dipole correction) relaxed up to 6 Å on each side of the interface, and the same atoms of each slab alone, for up to three pairs of endings. The values are those of the pair with the highest work of separation less the cost of its two cuts, which is the potential's less what the bare slabs gain in DFT. Band edges are those of the unstrained bulk crystals in HSE06, plus any spin–orbit shift from r²SCAN in VASP, lined up by the atoms' potentials in each slab's middle, and followed to the interface along any field there.", "check_against_measurements": {"summary": "The valence offsets were compared with published measurements on 103 pairs, whatever face was measured, and the conduction offsets on 40, many of them derived from measured gaps. They were 0.91 and 0.93 eV off (root mean square). Half of the valence offsets were within 0.38 eV, but 19 missed by over 1 eV, and the worst by 3.9 eV. Sorted afterwards, those with a face that is said to be made neutral by a partly filled plane, or with a warning of a field, did no better than predicting no change, and those with a gap of over 6 eV were about 1.2 eV off. The work and the dipole are unchecked. About a fifth of the library was added after this comparison: most of its magnets, ordered alloys and semimetals, every crystal of over 24 atoms, and those with Pr, Nd or a noble gas.", "properties": {"valence offset": {"bar": "missed, with a mean error in a change of 0.92 eV, against a bar of 0.35 and 1.76 for predicting no change", "least_change_taken_as_resolved": "0.95 eV"}, "conduction offset": {"bar": "missed, with a mean error in a change of 0.70 eV, against a bar of 0.35 and 1.42 for predicting no change", "least_change_taken_as_resolved": "0.95 eV"}}}, "warnings": ["HSE06 can miss a magnet's gap by over 1 eV. It makes those of iron(III)'s and chromium(III)'s oxides too wide, and those of manganese(II)'s compounds too narrow.", "Nothing tests how far the two crystals would react in time, or whether this interface could be grown. Other faces, endings or oxygen contents can give very different values."], "caution": "Some of these results are doubtful; see the notes after them.", "substrate": {"formula": "PbSb2O6", "space_group": "P-31m", "lattice_lengths_A": [5.313, 5.313, 5.35], "face": "(11-20)", "cells_in_the_ending": 1, "outer_planes_before_relaxing": "O₂, O at 0.4 Å, PbSb₂ at 1.0 Å, O at 1.6 Å", "on_the_relaxed_bare_face": "each element's outermost atom lies at a depth of 0.0 Å for O, 0.8 Å for Pb and 1.1 Å for Sb", "hse06_gap_eV": 3.21, "r2scan_rvv10_gap_without_spin_orbit_coupling_eV": 2.53, "spin_orbit_coupling_included": true, "bare_ionisation_energy_eV": 7.43, "bare_electron_affinity_eV": 4.22}, "film": {"formula": "YFeO3", "space_group": "Pnma", "lattice_lengths_A": [5.588, 7.568, 5.253], "face": "(110)", "cells_in_the_ending": 1, "outer_planes_before_relaxing": "Y, O₂ at 0.4 Å, O at 0.8 Å, Fe₂ at 1.4 Å (the cut goes through a plane of O₄, and leaves it partly filled, with O₂)", "on_the_relaxed_bare_face": "each element's outermost atom lies at a depth of 0.0 Å for Y, 0.0 Å for O and 1.1 Å for Fe", "space_group_note": "The group is that without the spins. The cell was relaxed in a magnetic order of lower symmetry.", "note": "The lattice lengths are the unstrained crystal's, and the bare levels the strained film's.", "hse06_gap_eV": 3.63, "r2scan_rvv10_gap_without_spin_orbit_coupling_eV": 1.64, "spin_orbit_coupling_included": false, "bare_ionisation_energy_eV": 5.82, "bare_electron_affinity_eV": 2.19}, "fit": "1 cell of YFeO₃(110) on 1 of PbSb₂O₆(11-20), with [001] along [0001], in 49.2 Å² and 163 atoms; the film is strained by +1.8% and −2.2% in the plane and +0.0% along its normal", "values": {"valence_offset_eV": -0.23, "conduction_offset_eV": 0.19, "work_of_separation_J_per_m2": 2.17, "shortest_distance_across_A": 1.92, "interface_dipole_eV": -1.84, "alignment": "straddling (type I), with the lower conduction edge in PbSb₂O₆ and the higher valence edge in PbSb₂O₆"}, "standard_errors": {}, "definitions": {"valence_offset_eV": "The film's valence edge less the substrate's.", "conduction_offset_eV": "The film's conduction edge less the substrate's.", "work_of_separation_J_per_m2": "The energy to part the interface into two relaxed slabs, with the film still strained.", "shortest_distance_across_A": "The shortest distance between an atom of the substrate and one of the film.", "interface_dipole_eV": "How far joining raises the film's levels against the substrate's, from where a common vacuum level puts them."}, "search": ["the learned potential PET-MAD, with D3's dispersion, relaxed 32 placings of 2 pairs of endings, and has a work of separation of 2.23 J/m² for this one", "PbSb₂O₆ ends, before relaxing and in one cell of its face, in O₂, O at 0.4 Å, PbSb₂ at 1.0 Å, O at 1.6 Å", "YFeO₃ ends, before relaxing and in one cell of its face, in Y, O₂ at 0.4 Å, O at 0.8 Å, Fe₂ at 1.4 Å (the cut goes through a plane of O₄, and leaves it partly filled, with O₂)", "the potential has no spin, and was given Ga in place of Fe"], "other_endings": ["in the same DFT with YFeO₃ ending in O₂, YO at 0.6 Å, Fe₂ at 1.3 Å, YO at 2.0 Å (the cut goes through a plane of YO₃, and leaves it partly filled, with O₂), which ranks 0.62 J/m² behind: valence offset +0.19 eV, conduction offset +0.60 eV, dipole −0.17 eV and work of separation 1.53 J/m², with a bare ionisation energy of 7.08 eV for YFeO₃ and O–Sb nearest across (its joined cell's furthest atom, of O, moved 1.28 Å; less sure, for a rearranged joined cell)"], "bonding": "shortest distance across 1.92 Å (Fe–O, the film's atom first); contacts within 1.17 times their covalent radii and 0.7 Å of both atoms' shortest: Fe–O 4.1 per nm² at 1.92–2.15 Å, O–Sb 4.1 per nm² at 1.95–1.97 Å, Y–O 4.1 per nm² at 2.28–2.29 Å, O–Pb 2.0 per nm² at 2.46 Å", "magnetism": ["bulk YFeO₃ is antiferromagnetic, with 4.0 µB on Fe, which came lowest from 4 collinear starts in VASP's r²SCAN before it was relaxed, by 82 meV for each magnetic atom; longer and non-collinear orders weren't tried, and the real crystal's may differ", "in our DFT code's spheres, which differ from VASP's, its magnetic atoms nearest the interface have 3.6 to 3.7 µB on Fe, against 3.4 to 3.6 µB on Fe at the bare face; inside the slab they have 3.7 to 3.8 µB on Fe", "YFeO₃'s cells are counted as magnetic ones, and its slab's moments needn't cancel", "YFeO₃'s edges leave out spin–orbit coupling", "with spins started as in the bulk, the joined cell has 0.0 µB, and its parts 0.0"], "moments_of_the_structures_atoms_bohr_magnetons": [0.0, 0.0, -0.0, -0.0, -0.0, 0.0, -0.0, -0.0, -0.0, 0.0, 0.0, -0.0, -0.0, -0.0, -0.0, -0.0, 0.0, -0.0, 0.0, 0.0, -0.0, -0.0, -0.0, -0.0, 0.0, 0.0, 0.0, 0.0, 0.0, 0.0, 0.0, -0.0, -0.0, 0.0, 0.0, 0.0, 0.0, 0.0, 0.0, 0.0, -0.0, 0.0, 0.0, 0.0, 0.0, 0.0, 0.0, 0.0, 0.0, 0.0, 0.0, 0.0, 0.01, 0.0, 0.01, 0.0, 0.01, 0.01, 0.0, 0.01, 0.01, 0.08, 0.13, -0.01, -0.22, -0.15, -0.22, -3.56, -3.43, 0.05, 0.0, -0.04, -0.03, -0.08, -0.07, -0.01, -0.06, 3.72, 3.74, 0.02, -0.0, 0.01, -0.03, -0.02, -0.03, -0.0, -0.0, -3.76, -3.74, -0.01, 0.0, 0.0, 0.01, 0.0, 0.01, -0.0, 0.02, 3.76, 3.78, 0.01, -0.0, 0.0, -0.0, 0.01, -0.0, 0.0, -0.01, -3.76, -3.78, -0.01, 0.0, -0.0, 0.0, -0.01, 0.0, -0.0, 0.01, 3.76, 3.78, 0.01, -0.0, 0.01, -0.0, 0.01, -0.0, 0.0, -0.01, -3.76, -3.78, -0.01, 0.0, 0.0, 0.0, -0.01, 0.0, -0.0, 0.02, 3.75, 3.75, -0.03, 0.0, 0.04, 0.01, 0.06, -0.04, 0.0, -0.03, -3.69, -3.69, -0.02, 0.0, 0.05, -0.04, 0.08, 0.06, -0.0, 0.0, 3.65, 3.67, 0.15, 0.05, 0.11, 0.0], "structure": {"cell_A": [[5.35, 0.0, 0.0], [0.0, 9.203, 0.0], [0.0, 0.0, 56.0]], "symbols": "O O O Pb Sb Sb O O O O O O Pb Sb Sb O O O O O O Pb Sb Sb O O O O O O Pb Sb Sb O O O O O O Pb Sb Sb O O O O O O Pb Sb Sb O O O O O O Pb Sb Sb O O O Y O O O Fe Fe O Y O O O O Y O Fe Fe O Y O O O O Y O Fe Fe O Y O O O O Y O Fe Fe O Y O O O O Y O Fe Fe O Y O O O O Y O Fe Fe O Y O O O O Y O Fe Fe O Y O O O O Y O Fe Fe O Y O O O O Y O Fe Fe O Y O O O O Y O Fe Fe O O O Y", "substrate_atoms": 63, "positions_from_the_learned_potential_A": [[1.79, 1.72, 7.59], [1.78, 7.48, 7.59], [1.3, 4.6, 8.14], [0.47, 9.2, 8.42], [2.43, 6.13, 8.7], [2.43, 3.07, 8.7], [3.71, 4.6, 8.91], [3.76, 7.29, 9.68], [3.76, 1.9, 9.68], [1.49, 6.32, 10.43], [1.49, 2.88, 10.43], [1.62, 9.2, 10.58], [5.28, 4.6, 11.29], [2.7, 1.55, 11.32], [2.7, 7.65, 11.32], [3.78, 9.2, 11.95], [3.8, 2.85, 12.36], [3.8, 6.35, 12.36], [1.57, 1.75, 12.98], [1.57, 7.46, 12.98], [1.57, 4.6, 13.34], [0.0, 9.2, 13.98], [2.68, 6.14, 13.98], [2.68, 3.07, 13.98], [3.78, 4.6, 14.62], [3.78, 7.46, 14.99], [3.78, 1.75, 14.99], [1.57, 6.35, 15.63], [1.57, 2.86, 15.63], [1.57, 9.2, 16.0], [0.0, 4.6, 16.64], [2.68, 1.53, 16.64], [2.68, 7.67, 16.64], [3.78, 9.2, 17.28], [3.78, 2.86, 17.65], [3.78, 6.35, 17.65], [1.57, 1.75, 18.29], [1.57, 7.46, 18.29], [1.57, 4.6, 18.66], [0.0, 9.2, 19.3], [2.68, 6.14, 19.3], [2.68, 3.07, 19.3], [3.78, 4.6, 19.94], [3.74, 7.51, 20.27], [3.79, 1.76, 20.33], [1.54, 6.38, 20.93], [1.61, 2.89, 21.01], [1.53, 0.08, 21.4], [0.04, 4.58, 21.94], [2.74, 1.58, 22.02], [2.63, 7.71, 21.92], [3.8, 9.19, 22.55], [3.91, 2.83, 23.04], [3.81, 6.4, 22.86], [1.8, 1.67, 23.8], [1.51, 7.37, 23.58], [1.78, 4.52, 23.88], [5.34, 0.12, 24.54], [2.74, 6.12, 24.48], [2.86, 3.04, 24.79], [4.02, 4.71, 25.21], [3.65, 7.57, 25.5], [4.28, 2.04, 25.73], [2.52, 3.55, 48.35], [1.76, 5.62, 48.41], [4.74, 3.58, 48.26], [3.13, 1.44, 47.93], [4.8, 1.98, 47.23], [2.33, 6.73, 47.14], [1.41, 3.12, 46.57], [5.27, 4.9, 46.47], [0.25, 0.52, 46.46], [3.29, 8.0, 46.22], [0.76, 6.95, 46.1], [3.1, 5.29, 46.07], [2.36, 0.85, 45.95], [4.06, 2.8, 45.64], [2.44, 3.73, 44.99], [5.01, 8.31, 45.24], [0.82, 4.69, 44.42], [2.3, 6.66, 44.23], [1.83, 2.12, 44.1], [3.99, 0.39, 44.03], [1.29, 8.67, 43.98], [4.49, 6.94, 43.84], [5.0, 2.38, 43.65], [3.46, 4.37, 43.46], [5.07, 5.33, 42.88], [2.39, 0.73, 42.88], [1.37, 6.28, 42.26], [5.14, 8.23, 42.05], [0.3, 3.73, 41.93], [3.42, 2.02, 41.76], [0.75, 1.06, 41.74], [2.97, 8.56, 41.58], [2.47, 4.06, 41.46], [4.04, 6.01, 41.25], [2.39, 6.96, 40.63], [5.07, 2.35, 40.63], [0.74, 7.9, 40.01], [2.31, 0.65, 39.8], [1.8, 5.35, 39.68], [4.03, 3.64, 39.51], [1.35, 2.69, 39.5], [4.48, 0.98, 39.34], [4.98, 5.68, 39.21], [3.41, 7.63, 39.0], [5.07, 8.58, 38.38], [2.39, 3.98, 38.38], [1.37, 0.32, 37.76], [5.14, 2.27, 37.56], [0.3, 6.98, 37.43], [3.42, 5.27, 37.27], [0.75, 4.31, 37.25], [2.97, 2.6, 37.09], [2.47, 7.31, 36.96], [4.04, 0.05, 36.76], [2.39, 1.0, 36.14], [5.07, 5.6, 36.14], [0.74, 1.95, 35.52], [2.31, 3.89, 35.31], [1.8, 8.6, 35.18], [4.03, 6.89, 35.02], [1.35, 5.93, 35.0], [4.48, 4.22, 34.84], [4.98, 8.93, 34.71], [3.41, 1.68, 34.51], [5.07, 2.62, 33.89], [2.39, 7.23, 33.89], [1.37, 3.57, 33.27], [5.14, 5.52, 33.07], [0.3, 1.02, 32.94], [3.42, 8.52, 32.77], [0.75, 7.56, 32.76], [2.97, 5.85, 32.6], [2.47, 1.35, 32.47], [4.04, 3.3, 32.26], [2.41, 4.23, 31.67], [5.07, 8.87, 31.67], [0.76, 5.16, 31.0], [2.3, 7.17, 30.81], [1.85, 2.67, 30.66], [4.01, 0.95, 30.59], [1.35, 9.17, 30.55], [4.49, 7.48, 30.48], [4.98, 2.95, 30.23], [3.45, 4.91, 30.12], [5.01, 5.89, 29.56], [2.46, 1.33, 29.27], [1.21, 6.76, 28.79], [5.2, 8.8, 28.7], [0.16, 4.39, 28.13], [3.58, 2.67, 28.43], [0.7, 1.62, 28.48], [3.07, 9.09, 28.2], [2.44, 4.55, 28.1], [3.83, 6.52, 28.06], [2.46, 7.7, 27.17], [5.26, 2.69, 27.17], [0.73, 8.28, 26.65], [1.96, 5.92, 26.29], [1.67, 3.13, 26.33], [5.21, 6.17, 26.47]], "relaxed_positions_A": [[1.79, 1.72, 7.59], [1.78, 7.48, 7.59], [1.3, 4.6, 8.14], [0.47, 9.2, 8.42], [2.43, 6.13, 8.7], [2.43, 3.07, 8.7], [3.71, 4.6, 8.91], [3.76, 7.29, 9.68], [3.76, 1.9, 9.68], [1.49, 6.32, 10.43], [1.49, 2.88, 10.43], [1.62, 9.2, 10.58], [5.28, 4.6, 11.29], [2.7, 1.55, 11.32], [2.7, 7.65, 11.32], [3.78, 9.2, 11.95], [3.8, 2.85, 12.36], [3.8, 6.35, 12.36], [1.57, 1.75, 12.98], [1.57, 7.46, 12.98], [1.57, 4.6, 13.34], [0.0, 9.2, 13.98], [2.68, 6.14, 13.98], [2.68, 3.07, 13.98], [3.78, 4.6, 14.62], [3.78, 7.46, 14.99], [3.78, 1.75, 14.99], [1.57, 6.35, 15.63], [1.57, 2.86, 15.63], [1.57, 9.2, 16.0], [0.0, 4.6, 16.64], [2.68, 1.53, 16.64], [2.68, 7.67, 16.64], [3.78, 9.2, 17.28], [3.78, 2.86, 17.65], [3.78, 6.35, 17.65], [1.57, 1.75, 18.29], [1.57, 7.46, 18.29], [1.57, 4.6, 18.66], [0.0, 9.2, 19.3], [2.68, 6.14, 19.3], [2.68, 3.07, 19.3], [3.78, 4.6, 19.94], [3.73, 7.51, 20.26], [3.78, 1.76, 20.31], [1.54, 6.38, 20.91], [1.61, 2.88, 20.99], [1.53, 0.07, 21.37], [0.04, 4.57, 21.95], [2.73, 1.57, 22.0], [2.63, 7.71, 21.91], [3.79, 9.18, 22.54], [3.9, 2.82, 23.01], [3.8, 6.38, 22.82], [1.78, 1.67, 23.77], [1.51, 7.36, 23.56], [1.79, 4.5, 23.85], [5.32, 0.11, 24.54], [2.74, 6.11, 24.46], [2.85, 3.03, 24.75], [4.02, 4.7, 25.19], [3.68, 7.54, 25.43], [4.23, 2.0, 25.7], [2.54, 3.55, 48.4], [1.78, 5.61, 48.46], [4.76, 3.57, 48.31], [3.15, 1.43, 47.98], [4.81, 1.98, 47.28], [2.34, 6.72, 47.18], [1.42, 3.11, 46.61], [5.29, 4.89, 46.52], [0.27, 0.51, 46.5], [3.3, 7.99, 46.26], [0.78, 6.94, 46.14], [3.12, 5.29, 46.11], [2.38, 0.84, 45.99], [4.07, 2.79, 45.68], [2.46, 3.73, 45.04], [5.03, 8.3, 45.29], [0.84, 4.68, 44.47], [2.32, 6.65, 44.27], [1.84, 2.11, 44.14], [4.01, 0.38, 44.07], [1.31, 8.66, 44.02], [4.51, 6.94, 43.88], [5.02, 2.37, 43.7], [3.48, 4.36, 43.5], [5.08, 5.32, 42.92], [2.4, 0.72, 42.92], [1.38, 6.27, 42.3], [5.16, 8.22, 42.1], [0.32, 3.72, 41.97], [3.44, 2.02, 41.81], [0.77, 1.05, 41.79], [2.99, 8.55, 41.63], [2.48, 4.05, 41.5], [4.06, 6.0, 41.29], [2.41, 6.95, 40.68], [5.08, 2.35, 40.67], [0.76, 7.9, 40.06], [2.33, 0.64, 39.85], [1.82, 5.35, 39.72], [4.04, 3.64, 39.56], [1.37, 2.68, 39.54], [4.5, 0.97, 39.38], [5.0, 5.68, 39.25], [3.43, 7.63, 39.05], [5.08, 8.57, 38.43], [2.4, 3.97, 38.43], [1.38, 0.31, 37.81], [5.16, 2.26, 37.6], [0.32, 6.97, 37.48], [3.44, 5.26, 37.31], [0.77, 4.3, 37.29], [2.99, 2.59, 37.14], [2.48, 7.3, 37.01], [4.06, 0.05, 36.8], [2.41, 0.99, 36.18], [5.08, 5.59, 36.18], [0.76, 1.94, 35.56], [2.33, 3.89, 35.36], [1.82, 8.59, 35.23], [4.04, 6.88, 35.07], [1.37, 5.93, 35.05], [4.5, 4.22, 34.89], [5.0, 8.92, 34.76], [3.43, 1.67, 34.55], [5.08, 2.62, 33.94], [2.4, 7.22, 33.93], [1.38, 3.56, 33.31], [5.16, 5.51, 33.11], [0.32, 1.01, 32.98], [3.44, 8.51, 32.82], [0.77, 7.55, 32.8], [2.99, 5.84, 32.64], [2.48, 1.35, 32.51], [4.06, 3.29, 32.31], [2.42, 4.22, 31.71], [5.08, 8.88, 31.7], [0.75, 5.18, 31.03], [2.31, 7.15, 30.85], [1.83, 2.65, 30.7], [4.03, 0.98, 30.6], [1.37, 9.14, 30.55], [4.48, 7.5, 30.46], [5.0, 2.97, 30.25], [3.42, 4.9, 30.11], [5.01, 5.89, 29.57], [2.48, 1.35, 29.28], [1.26, 6.81, 28.78], [5.22, 8.8, 28.71], [0.19, 4.41, 28.16], [3.59, 2.7, 28.42], [0.71, 1.64, 28.48], [3.09, 9.15, 28.16], [2.44, 4.58, 28.08], [3.84, 6.53, 28.05], [2.45, 7.73, 27.19], [5.26, 2.7, 27.15], [0.68, 8.3, 26.66], [1.94, 5.9, 26.25], [1.68, 3.13, 26.3], [5.2, 6.18, 26.46]], "largest_force_eV_per_A": 0.062}, "notes_on_the_results": {"warnings": ["YFeO₃'s bare levels, and so the dipole, are those of its partly filled plane, and may be far from a real surface's. So may the line-up, where the crystals hardly bond.", "The joined cell has rearranged, moving an atom of O in YFeO₃ by 2.6 Å, and another search could end elsewhere."]}, "run_times": ["structure search with the learned potential PET-MAD and D3 (163 atoms): 532 s on 16 vCPUs (Intel Xeon).", "r²SCAN+rVV10 potentials and edges of a bulk crystal in our DFT code, 2 runs (9 to 20 atoms): 5 to 20 s each on 16 vCPUs (AMD EPYC, Intel Xeon).", "HSE06 band edges of a bulk crystal in our DFT code, 2 runs (9 to 20 atoms): 10 to 21 s each on 16 vCPUs (AMD EPYC).", "r²SCAN+rVV10 relaxation of a slab in our DFT code, 5 runs (63 to 163 atoms): 68 to 1,852 s each on 16 vCPUs (AMD EPYC, Intel Xeon).", "r²SCAN+rVV10 single point of a slab in our DFT code, 5 runs (63 to 163 atoms): 32 to 455 s each on 16 vCPUs (Intel Xeon)."]}